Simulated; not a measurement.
{"formula": "LaAuBi", "space_group": "P6_3/mmc", "property": "Bader charges", "method": {"name": "r²SCAN+rVV10, with Bader's analysis of the density", "program": "our DFT code", "known_error": "In our tests on over 100 crystals, our DFT code's and VASP's mean charges of an element differed by 0.01 e in the median, and by about 0.3 e at most, in perchlorates, where our DFT code's match a calculation with all the electrons."}, "notes": ["Sites are numbered by element in the order of the structure's list, and are given only where an element's atoms differ by 0.05 e or more.", "A Bader charge is not an oxidation state: in a salt it's usually smaller, and in an alloy it also counts how the atoms share the space.", "Our own script averages the atoms' charges, and gives any maximum of the density on a bond between two like atoms of a non-metal or metalloid to those atoms.", "Electrons between the atoms, as in an electride, count as an atom's unless the density has a maximum there.", "The values leave out spin–orbit coupling."], "structure": {"cell": {"a": 4.763, "c": 17.158}, "sites": [["La", "2a", 0, 0, 0], ["La", "2b", 0, 0, 0.25], ["Au", "4f", "1/3", "2/3", 0.1662], ["Bi", "4f", "1/3", "2/3", 0.6091]], "relaxed_in": "r²SCAN+rVV10", "starting_structure": "a guess, made by putting other elements into another crystal's structure, and relaxing or resizing it with learned potentials"}, "values": {"mean_charges_e": {"La": 1.57, "Au": -0.9, "Bi": -0.67}, "charges_of_unlike_sites_e": {"La1": 1.5, "La2": 1.64}, "mean_basin_volumes_Å3": {"La": 23.5, "Au": 26.4, "Bi": 34.4}}, "ground_state": {"method": "r²SCAN+rVV10", "program": "our DFT code", "energy_above_hull_meV_per_atom": 30, "magnetic_order": "none"}, "run_times": {"this_property": ["Our DFT code, r²SCAN+rVV10 single point with Bader charges (12 atoms, 363 k-points): 14 s on 16 vCPUs (AMD EPYC)."]}}